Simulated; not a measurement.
{"material": "P-1 HfZrO₄(001) [baddeleyite (001)] on I-43d Bi₄Ge₃O₁₂(100)", "family": "junctions of semiconductors and insulators", "design": {"substrate": "Bi4Ge3O12", "film": "HfZrO4", "fit": 1}, "method": "One abrupt interface between two stoichiometric slabs in vacuum, at 0 K, with the film strained to the substrate. Indices are on the axes of each space group's standard setting. Each crystal was relaxed beforehand in r²SCAN+rVV10 in VASP. The learned potential PET-MAD ranked its faces and endings, and with D3 chose the arrangement, and but for magnetic metals and some other magnets set the film's thinning and inner displacements and each slab's far face, which DFT holds as they are. r²SCAN+rVV10 in our DFT code (PAW, 480 eV, dipole correction) relaxed up to 6 Å on each side of the interface, and the same atoms of each slab alone, for up to three pairs of endings. The values are those of the pair with the highest work of separation less the cost of its two cuts, which is the potential's less what the bare slabs gain in DFT. Band edges are those of the unstrained bulk crystals in HSE06, plus any spin–orbit shift from r²SCAN in VASP, lined up by the atoms' potentials in each slab's middle, and followed to the interface along any field there.", "check_against_measurements": {"summary": "The valence offsets were compared with published measurements on 103 pairs, whatever face was measured, and the conduction offsets on 40, many of them derived from measured gaps. They were 0.91 and 0.93 eV off (root mean square). Half of the valence offsets were within 0.38 eV, but 19 missed by over 1 eV, and the worst by 3.9 eV. Sorted afterwards, those with a face that is said to be made neutral by a partly filled plane, or with a warning of a field, did no better than predicting no change, and those with a gap of over 6 eV were about 1.2 eV off. The work and the dipole are unchecked. About a fifth of the library was added after this comparison: most of its magnets, ordered alloys and semimetals, every crystal of over 24 atoms, and those with Pr, Nd or a noble gas.", "properties": {"valence offset": {"bar": "missed, with a mean error in a change of 0.92 eV, against a bar of 0.35 and 1.76 for predicting no change", "least_change_taken_as_resolved": "0.95 eV"}, "conduction offset": {"bar": "missed, with a mean error in a change of 0.70 eV, against a bar of 0.35 and 1.42 for predicting no change", "least_change_taken_as_resolved": "0.95 eV"}}}, "warnings": ["Only those faces of Bi₄Ge₃O₁₂ that have small cells were tried, so it may have one of lower energy.", "HfZrO₄ is a small ordered cell, which stands for a crystal whose mixed atoms are usually disordered. Its gap and band edges may differ from a random one's by a few tenths of an eV.", "Nothing tests how far the two crystals would react in time, or whether this interface could be grown. Other faces, endings or oxygen contents can give very different values."], "caution": "Some of these results are doubtful; see the notes after them.", "substrate": {"formula": "Bi4Ge3O12", "space_group": "I-43d", "lattice_lengths_A": [10.468, 10.468, 10.468], "face": "(100)", "cells_in_the_ending": 1, "outer_planes_before_relaxing": "O, Ge at 1.3 Å, O₂ at 1.7 Å, Bi₂O₂ at 2.1 Å (the cut goes through a plane of GeO₄, and leaves it partly filled, with O)", "on_the_relaxed_bare_face": "each element's outermost atom lies at a depth of 0.0 Å for O, 1.2 Å for Ge and 1.4 Å for Bi", "r2scan_rvv10_gap_without_spin_orbit_coupling_eV": 4.15, "spin_orbit_coupling_included": true, "bare_ionisation_energy_eV": 7.94}, "film": {"formula": "HfZrO4", "space_group": "P-1", "lattice_lengths_A": [5.118, 5.194, 5.295], "face": "(001)", "cells_in_the_ending": 1, "outer_planes_before_relaxing": "O, ZrO at 0.8 Å, HfO at 1.6 Å, O₂ at 2.5 Å (the cut goes through a plane of O₂, and leaves it partly filled, with O)", "on_the_relaxed_bare_face": "each element's outermost atom lies at a depth of 0.0 Å for O, 0.9 Å for Zr and 1.2 Å for Hf", "note": "The lattice lengths are the unstrained crystal's, and the bare levels the strained film's.", "r2scan_rvv10_gap_without_spin_orbit_coupling_eV": 4.29, "spin_orbit_coupling_included": true, "bare_ionisation_energy_eV": 8.28}, "fit": "4 cells of HfZrO₄(001) on 1 of Bi₄Ge₃O₁₂(100), with [010] along [001], in 109.6 Å² and 325 atoms; the film is strained by +2.3% and +0.8% in the plane and −1.6% along its normal", "values": {"valence_offset_eV": -0.65, "work_of_separation_J_per_m2": 1.42, "shortest_distance_across_A": 1.75, "interface_dipole_eV": -0.31, "alignment": "between types I and II, as the two conduction edges are nearly level"}, "standard_errors": {"work_of_separation_J_per_m2": 0.01, "valence_offset_eV": 0.23, "interface_dipole_eV": 0.26, "shortest_distance_across_A": 0.11}, "definitions": {"valence_offset_eV": "The film's valence edge less the substrate's.", "work_of_separation_J_per_m2": "The energy to part the interface into two relaxed slabs, with the film still strained.", "shortest_distance_across_A": "The shortest distance between an atom of the substrate and one of the film.", "interface_dipole_eV": "How far joining raises the film's levels against the substrate's, from where a common vacuum level puts them.", "standard_errors": "Rough allowances for tied endings, a field in a slab, charge in r²SCAN's bands or a semimetal's gap on the k-mesh. They aren't statistical, and leave out the method's own error."}, "search": ["the learned potential PET-MAD, with D3's dispersion, relaxed 128 placings of 2 pairs of endings, and has a work of separation of 1.41 J/m² for this one", "Bi₄Ge₃O₁₂ ends, before relaxing and in one cell of its face, in O, Ge at 1.3 Å, O₂ at 1.7 Å, Bi₂O₂ at 2.1 Å (the cut goes through a plane of GeO₄, and leaves it partly filled, with O)", "HfZrO₄ ends, before relaxing and in one cell of its face, in O, ZrO at 0.8 Å, HfO at 1.6 Å, O₂ at 2.5 Å (the cut goes through a plane of O₂, and leaves it partly filled, with O)", "HfZrO₄'s indices are on its ordered cell's axes, and its (001) is the (001) face of its parent baddeleyite"], "bonding": "shortest distance across 1.75 Å (O–Ge, the film's atom first); contacts within 1.17 times their covalent radii and 0.7 Å of both atoms' shortest: O–Ge 0.9 per nm² at 1.75 Å, Hf–O 0.9 per nm² at 1.94 Å, Zr–O 1.8 per nm² at 2.02–2.04 Å, O–Bi 0.9 per nm² at 2.25 Å, Hf–Bi 0.9 per nm² at 3.58 Å", "structure": {"cell_A": [[10.468, 0.0, 0.0], [0.0, 10.468, 0.0], [0.0, 0.0, 56.0]], "symbols": "O Ge O O O O Bi Bi Ge O O O Bi Bi O O O O Ge Ge O O O O Bi Bi Ge O O O O Bi Bi O O O O Ge Ge O O O O Bi Bi Ge O O O O Bi Bi O O O O Ge Ge O O O O Bi Bi Ge O O O O Bi Bi O O O O Ge Ge O O O O Bi Bi Ge O O O O Bi Bi O O O O Ge Ge O O O O Bi Bi Ge O O O O Bi Bi O O O O Ge Ge O O O O Bi Bi Ge O O O Bi Bi O O O O Ge O O O Zr Hf O O O O Hf Zr O O O O Zr Hf O O O O Hf Zr O O O O Zr Hf O O O O Hf Zr O O O O Zr Hf O O O O Hf Zr O O O O Zr Hf O O O O Hf Zr O O O O Zr Hf O O O O Hf Zr O O O O Zr Hf O O O O Hf Zr O O O O Zr Hf O O O O Hf Zr O O O O Zr Hf O O O O Hf Zr O O O O Zr Hf O O O O Hf Zr O O O O Zr Hf O O O O Hf Zr O O O O Zr Hf O O O O Hf Zr O O O O Zr Hf O O O O Hf Zr O O O O Zr Hf O O O O Hf Zr O O O O Zr Hf O O O O Hf Zr O O O O Zr Hf O O O O Hf Zr O O", "substrate_atoms": 133, "positions_from_the_learned_potential_A": [[9.67, 2.54, 7.47], [9.35, 2.39, 9.06], [1.53, 1.19, 10.06], [3.26, 8.94, 9.62], [7.12, 9.29, 10.53], [8.3, 1.27, 9.86], [9.12, 9.41, 10.1], [6.04, 0.76, 10.11], [2.52, 10.26, 10.49], [10.04, 3.36, 10.36], [5.94, 2.96, 10.44], [9.26, 7.38, 10.75], [1.59, 3.17, 11.04], [3.13, 7.12, 11.11], [4.11, 5.18, 10.83], [1.28, 5.75, 11.09], [1.41, 9.27, 11.46], [3.94, 0.55, 11.31], [10.34, 6.53, 11.8], [5.18, 4.01, 11.57], [9.27, 10.02, 12.14], [6.51, 0.93, 12.23], [9.12, 5.56, 12.64], [6.5, 4.78, 12.5], [7.01, 6.95, 12.61], [8.54, 3.48, 12.6], [7.82, 0.04, 13.01], [0.58, 7.41, 13.17], [4.26, 3.14, 12.86], [0.4, 3.26, 12.95], [4.77, 7.24, 12.95], [4.32, 0.97, 13.4], [0.82, 9.57, 13.49], [2.17, 1.36, 13.48], [2.98, 9.21, 13.73], [7.2, 9.11, 13.89], [8.5, 1.34, 13.98], [3.91, 7.88, 14.35], [1.31, 2.62, 14.34], [7.11, 6.54, 14.74], [8.59, 3.93, 14.74], [2.21, 3.93, 15.07], [3.02, 6.54, 15.07], [4.36, 4.36, 15.21], [0.88, 6.11, 15.21], [7.85, 5.23, 15.64], [4.83, 8.59, 15.64], [0.4, 1.87, 15.64], [0.74, 8.25, 15.64], [4.49, 2.21, 15.64], [6.97, 8.73, 16.07], [8.73, 1.74, 16.07], [9.16, 10.07, 16.21], [6.54, 0.4, 16.21], [6.54, 4.49, 16.55], [9.16, 5.98, 16.55], [5.23, 1.31, 16.95], [0.0, 9.16, 16.95], [3.93, 4.49, 17.35], [1.31, 5.98, 17.35], [3.93, 0.4, 17.69], [1.31, 10.07, 17.69], [1.74, 1.74, 17.83], [3.49, 8.73, 17.83], [2.62, 5.23, 18.26], [5.98, 2.21, 18.26], [9.73, 8.25, 18.26], [5.64, 8.59, 18.26], [10.07, 1.87, 18.26], [9.59, 6.11, 18.69], [6.11, 4.36, 18.69], [7.45, 6.54, 18.82], [8.25, 3.93, 18.82], [1.87, 3.93, 19.16], [3.36, 6.54, 19.16], [9.16, 2.62, 19.57], [6.54, 7.85, 19.57], [1.87, 1.31, 19.97], [3.36, 9.16, 19.97], [7.45, 9.16, 20.31], [8.25, 1.31, 20.31], [9.59, 9.59, 20.44], [6.11, 0.88, 20.44], [2.62, 10.47, 20.87], [10.07, 3.36, 20.87], [5.64, 7.11, 20.87], [5.98, 3.02, 20.88], [9.73, 7.45, 20.88], [1.74, 3.49, 21.31], [3.49, 6.97, 21.31], [3.93, 4.83, 21.44], [1.31, 5.64, 21.44], [1.26, 9.73, 21.69], [3.85, 0.83, 21.8], [10.46, 6.52, 22.17], [5.25, 3.94, 22.19], [9.17, 9.9, 22.59], [6.41, 0.44, 22.59], [9.17, 5.69, 23.0], [6.63, 4.86, 22.75], [6.94, 7.0, 23.14], [8.76, 3.57, 23.12], [7.81, 10.43, 23.56], [0.7, 7.41, 23.52], [4.65, 3.06, 23.57], [0.53, 3.56, 23.55], [4.8, 7.12, 23.42], [4.33, 0.89, 23.88], [0.88, 9.74, 23.87], [2.16, 1.37, 24.25], [3.01, 9.14, 23.72], [7.37, 9.09, 24.57], [8.21, 1.47, 24.36], [3.96, 8.02, 24.68], [1.4, 2.83, 24.93], [6.69, 6.28, 25.21], [8.4, 3.97, 25.26], [2.52, 4.03, 25.54], [3.39, 6.68, 25.68], [4.46, 4.79, 25.87], [0.82, 6.35, 25.48], [8.01, 5.48, 26.08], [4.83, 9.21, 25.59], [0.31, 2.54, 26.22], [1.17, 8.39, 25.96], [6.57, 8.74, 26.69], [8.81, 1.8, 26.41], [9.92, 10.46, 25.88], [6.97, 0.24, 27.31], [7.25, 5.08, 27.61], [9.3, 6.64, 26.15], [0.3, 9.47, 27.04], [9.5, 8.87, 28.02], [2.67, 2.42, 48.53], [5.34, 4.77, 48.16], [1.39, 1.16, 47.65], [3.93, 3.59, 47.37], [2.73, 10.38, 46.93], [5.05, 1.97, 46.5], [2.36, 2.31, 45.98], [4.64, 4.3, 45.42], [3.52, 0.8, 45.09], [6.13, 3.1, 44.71], [2.02, 10.05, 44.4], [5.03, 1.48, 43.77], [2.51, 1.91, 43.46], [5.55, 3.78, 42.74], [1.37, 0.33, 42.52], [3.97, 2.61, 42.09], [2.95, 4.4, 41.86], [5.1, 1.03, 41.12], [2.43, 1.49, 40.93], [4.59, 3.36, 40.18], [3.56, 10.38, 39.96], [6.16, 2.19, 39.52], [1.98, 3.98, 39.3], [5.04, 0.57, 38.55], [2.51, 1.06, 38.35], [5.56, 2.89, 37.6], [1.38, 4.68, 37.38], [3.99, 1.73, 36.95], [2.96, 3.51, 36.72], [5.11, 0.14, 35.98], [2.44, 0.61, 35.79], [4.6, 2.47, 35.04], [3.57, 4.26, 34.81], [6.18, 1.3, 34.38], [1.99, 3.09, 34.16], [5.05, 10.18, 33.43], [2.54, 0.15, 33.16], [5.49, 2.08, 32.45], [1.42, 3.77, 32.22], [4.04, 0.78, 31.76], [2.69, 2.39, 31.26], [5.19, 4.54, 30.81], [2.58, 10.17, 30.53], [4.67, 1.68, 29.79], [3.76, 3.47, 29.57], [6.22, 0.5, 29.18], [2.2, 2.73, 28.62], [4.55, 4.64, 28.11], [7.9, 2.42, 48.53], [0.11, 4.77, 48.16], [6.62, 1.16, 47.65], [9.16, 3.59, 47.37], [7.97, 10.38, 46.93], [10.28, 1.97, 46.5], [7.6, 2.31, 45.98], [9.87, 4.3, 45.42], [8.75, 0.8, 45.09], [0.9, 3.1, 44.71], [7.26, 10.05, 44.4], [10.27, 1.48, 43.77], [7.75, 1.91, 43.46], [0.31, 3.78, 42.74], [6.6, 0.33, 42.52], [9.21, 2.61, 42.09], [8.18, 4.4, 41.86], [10.34, 1.03, 41.12], [7.66, 1.49, 40.93], [9.82, 3.36, 40.18], [8.79, 10.38, 39.96], [0.93, 2.19, 39.52], [7.22, 3.98, 39.3], [10.27, 0.57, 38.55], [7.75, 1.06, 38.35], [0.32, 2.89, 37.6], [6.62, 4.68, 37.38], [9.22, 1.73, 36.95], [8.19, 3.51, 36.72], [10.35, 0.14, 35.98], [7.67, 0.61, 35.79], [9.83, 2.47, 35.04], [8.8, 4.26, 34.81], [0.94, 1.3, 34.38], [7.23, 3.09, 34.16], [10.27, 10.18, 33.41], [7.76, 0.18, 33.15], [0.32, 2.01, 32.48], [6.66, 3.77, 32.21], [9.27, 0.81, 31.77], [8.23, 2.63, 31.57], [10.4, 4.49, 30.96], [7.75, 10.21, 30.48], [10.04, 1.72, 29.87], [8.85, 3.39, 29.63], [1.46, 1.13, 29.48], [7.33, 2.32, 28.99], [10.1, 4.45, 28.37], [2.67, 7.66, 48.53], [5.34, 10.0, 48.16], [1.39, 6.39, 47.65], [3.93, 8.82, 47.37], [2.73, 5.15, 46.93], [5.05, 7.21, 46.5], [2.36, 7.54, 45.98], [4.64, 9.53, 45.42], [3.52, 6.04, 45.09], [6.13, 8.34, 44.71], [2.02, 4.82, 44.4], [5.03, 6.71, 43.77], [2.51, 7.15, 43.46], [5.55, 9.01, 42.74], [1.37, 5.56, 42.52], [3.97, 7.84, 42.09], [2.95, 9.63, 41.86], [5.1, 6.26, 41.12], [2.43, 6.73, 40.93], [4.59, 8.59, 40.18], [3.56, 5.14, 39.96], [6.16, 7.42, 39.52], [1.98, 9.21, 39.3], [5.04, 5.8, 38.55], [2.51, 6.3, 38.35], [5.56, 8.13, 37.6], [1.38, 9.91, 37.38], [3.99, 6.96, 36.95], [2.96, 8.75, 36.72], [5.11, 5.38, 35.98], [2.44, 5.85, 35.79], [4.6, 7.71, 35.04], [3.57, 9.5, 34.81], [6.18, 6.54, 34.38], [1.99, 8.33, 34.16], [5.04, 4.94, 33.4], [2.53, 5.38, 33.16], [5.52, 7.29, 32.47], [1.39, 9.03, 32.19], [4.01, 6.1, 31.77], [2.85, 7.79, 31.43], [5.24, 9.85, 30.9], [2.51, 4.92, 30.55], [4.64, 6.88, 29.88], [3.45, 8.45, 29.45], [6.28, 5.77, 29.24], [2.05, 7.2, 28.66], [4.89, 9.39, 28.39], [7.9, 7.66, 48.53], [0.11, 10.0, 48.16], [6.62, 6.39, 47.65], [9.16, 8.82, 47.37], [7.97, 5.15, 46.93], [10.28, 7.21, 46.5], [7.6, 7.54, 45.98], [9.87, 9.53, 45.42], [8.75, 6.04, 45.09], [0.9, 8.34, 44.71], [7.26, 4.82, 44.4], [10.27, 6.71, 43.77], [7.75, 7.15, 43.46], [0.31, 9.01, 42.74], [6.6, 5.56, 42.52], [9.21, 7.84, 42.09], [8.18, 9.63, 41.86], [10.34, 6.26, 41.12], [7.66, 6.73, 40.93], [9.82, 8.59, 40.18], [8.79, 5.14, 39.96], [0.93, 7.42, 39.52], [7.22, 9.21, 39.3], [10.27, 5.8, 38.55], [7.75, 6.3, 38.35], [0.32, 8.13, 37.6], [6.62, 9.91, 37.38], [9.22, 6.96, 36.95], [8.19, 8.75, 36.72], [10.35, 5.38, 35.98], [7.67, 5.85, 35.79], [9.83, 7.71, 35.04], [8.8, 9.5, 34.81], [0.94, 6.54, 34.38], [7.23, 8.33, 34.16], [10.28, 4.93, 33.44], [7.75, 5.38, 33.2], [0.33, 7.26, 32.51], [6.62, 9.04, 32.22], [9.26, 6.05, 31.89], [8.19, 7.82, 31.71], [10.38, 9.73, 30.85], [7.75, 4.99, 30.55], [9.97, 6.85, 30.06], [8.83, 8.5, 29.82], [0.89, 5.64, 29.32], [7.2, 7.54, 29.13], [1.49, 10.29, 28.01]], "relaxed_positions_A": [[9.67, 2.54, 7.47], [9.35, 2.39, 9.06], [1.53, 1.19, 10.06], [3.26, 8.94, 9.62], [7.12, 9.29, 10.53], [8.3, 1.27, 9.86], [9.12, 9.41, 10.1], [6.04, 0.76, 10.11], [2.52, 10.26, 10.49], [10.04, 3.36, 10.36], [5.94, 2.96, 10.44], [9.26, 7.38, 10.75], [1.59, 3.17, 11.04], [3.13, 7.12, 11.11], [4.11, 5.18, 10.83], [1.28, 5.75, 11.09], [1.41, 9.27, 11.46], [3.94, 0.55, 11.31], [10.34, 6.53, 11.8], [5.18, 4.01, 11.57], [9.27, 10.02, 12.14], [6.51, 0.93, 12.23], [9.12, 5.56, 12.64], [6.5, 4.78, 12.5], [7.01, 6.95, 12.61], [8.54, 3.48, 12.6], [7.82, 0.04, 13.01], [0.58, 7.41, 13.17], [4.26, 3.14, 12.86], [0.4, 3.26, 12.95], [4.77, 7.24, 12.95], [4.32, 0.97, 13.4], [0.82, 9.57, 13.49], [2.17, 1.36, 13.48], [2.98, 9.21, 13.73], [7.2, 9.11, 13.89], [8.5, 1.34, 13.98], [3.91, 7.88, 14.35], [1.31, 2.62, 14.34], [7.11, 6.54, 14.74], [8.59, 3.93, 14.74], [2.21, 3.93, 15.07], [3.02, 6.54, 15.07], [4.36, 4.36, 15.21], [0.88, 6.11, 15.21], [7.85, 5.23, 15.64], [4.83, 8.59, 15.64], [0.4, 1.87, 15.64], [0.74, 8.25, 15.64], [4.49, 2.21, 15.64], [6.97, 8.73, 16.07], [8.73, 1.74, 16.07], [9.16, 10.07, 16.21], [6.54, 0.4, 16.21], [6.54, 4.49, 16.55], [9.16, 5.98, 16.55], [5.23, 1.31, 16.95], [0.0, 9.16, 16.95], [3.93, 4.49, 17.35], [1.31, 5.98, 17.35], [3.93, 0.4, 17.69], [1.31, 10.07, 17.69], [1.74, 1.74, 17.83], [3.49, 8.73, 17.83], [2.62, 5.23, 18.26], [5.98, 2.21, 18.26], [9.73, 8.25, 18.26], [5.64, 8.59, 18.26], [10.07, 1.87, 18.26], [9.59, 6.11, 18.69], [6.11, 4.36, 18.69], [7.45, 6.54, 18.82], [8.25, 3.93, 18.82], [1.87, 3.93, 19.16], [3.36, 6.54, 19.16], [9.16, 2.62, 19.57], [6.54, 7.85, 19.57], [1.87, 1.31, 19.97], [3.36, 9.16, 19.97], [7.45, 9.16, 20.31], [8.25, 1.31, 20.31], [9.59, 9.59, 20.44], [6.11, 0.88, 20.44], [2.62, 10.47, 20.87], [10.07, 3.36, 20.87], [5.64, 7.11, 20.87], [5.98, 3.02, 20.88], [9.73, 7.45, 20.88], [1.74, 3.49, 21.31], [3.49, 6.97, 21.31], [3.93, 4.83, 21.44], [1.31, 5.64, 21.44], [1.27, 9.71, 21.69], [3.85, 0.83, 21.81], [10.46, 6.52, 22.17], [5.25, 3.94, 22.19], [9.2, 9.9, 22.58], [6.41, 0.43, 22.6], [9.16, 5.7, 23.0], [6.63, 4.87, 22.74], [6.94, 6.98, 23.11], [8.76, 3.57, 23.12], [7.83, 10.43, 23.55], [0.72, 7.41, 23.53], [4.66, 3.06, 23.57], [0.51, 3.58, 23.57], [4.8, 7.09, 23.42], [4.32, 0.89, 23.88], [0.9, 9.73, 23.86], [2.16, 1.38, 24.2], [3.02, 9.14, 23.74], [7.43, 9.09, 24.57], [8.24, 1.47, 24.37], [3.99, 8.01, 24.69], [1.4, 2.83, 24.91], [6.7, 6.29, 25.2], [8.41, 3.97, 25.26], [2.54, 4.02, 25.52], [3.4, 6.67, 25.7], [4.47, 4.78, 25.83], [0.83, 6.35, 25.48], [8.02, 5.49, 26.07], [4.87, 9.19, 25.58], [0.34, 2.52, 26.21], [1.18, 8.39, 25.96], [6.64, 8.74, 26.65], [8.83, 1.8, 26.41], [9.93, 10.46, 25.88], [6.98, 0.23, 27.3], [7.27, 5.1, 27.61], [9.3, 6.66, 26.12], [0.3, 9.46, 27.03], [9.48, 8.87, 28.0], [2.66, 2.44, 48.5], [5.34, 4.78, 48.14], [1.38, 1.17, 47.62], [3.93, 3.6, 47.34], [2.73, 10.39, 46.9], [5.04, 1.98, 46.48], [2.36, 2.32, 45.96], [4.63, 4.31, 45.4], [3.51, 0.82, 45.07], [6.13, 3.12, 44.68], [2.02, 10.07, 44.37], [5.03, 1.49, 43.74], [2.51, 1.93, 43.44], [5.54, 3.79, 42.72], [1.37, 0.34, 42.5], [3.97, 2.62, 42.06], [2.94, 4.41, 41.84], [5.1, 1.04, 41.09], [2.42, 1.51, 40.9], [4.58, 3.37, 40.15], [3.55, 10.39, 39.93], [6.16, 2.2, 39.5], [1.98, 3.99, 39.28], [5.03, 0.58, 38.52], [2.51, 1.08, 38.33], [5.55, 2.91, 37.58], [1.38, 4.69, 37.35], [3.98, 1.74, 36.92], [2.95, 3.53, 36.7], [5.11, 0.16, 35.95], [2.44, 0.62, 35.76], [4.59, 2.49, 35.01], [3.57, 4.28, 34.79], [6.17, 1.32, 34.36], [1.99, 3.11, 34.14], [5.04, 10.19, 33.41], [2.53, 0.17, 33.14], [5.49, 2.09, 32.43], [1.41, 3.78, 32.19], [4.03, 0.8, 31.75], [2.7, 2.4, 31.25], [5.18, 4.55, 30.78], [2.58, 10.18, 30.53], [4.64, 1.68, 29.76], [3.75, 3.48, 29.55], [6.2, 0.5, 29.16], [2.17, 2.75, 28.63], [4.56, 4.64, 28.08], [7.9, 2.44, 48.5], [0.1, 4.78, 48.14], [6.62, 1.17, 47.62], [9.16, 3.6, 47.34], [7.96, 10.39, 46.9], [10.28, 1.98, 46.48], [7.59, 2.32, 45.96], [9.87, 4.31, 45.4], [8.74, 0.82, 45.07], [0.89, 3.12, 44.68], [7.25, 10.07, 44.37], [10.26, 1.49, 43.74], [7.74, 1.93, 43.44], [0.31, 3.79, 42.72], [6.6, 0.34, 42.5], [9.2, 2.62, 42.06], [8.18, 4.41, 41.84], [10.33, 1.04, 41.09], [7.66, 1.51, 40.9], [9.81, 3.37, 40.15], [8.79, 10.39, 39.93], [0.93, 2.2, 39.5], [7.21, 3.99, 39.28], [10.26, 0.58, 38.52], [7.74, 1.08, 38.33], [0.32, 2.91, 37.58], [6.61, 4.69, 37.35], [9.21, 1.74, 36.92], [8.19, 3.53, 36.7], [10.34, 0.16, 35.95], [7.67, 0.62, 35.76], [9.83, 2.49, 35.01], [8.8, 4.28, 34.79], [0.94, 1.32, 34.36], [7.22, 3.11, 34.14], [10.26, 10.19, 33.39], [7.75, 0.2, 33.13], [0.32, 2.02, 32.44], [6.64, 3.79, 32.19], [9.25, 0.83, 31.75], [8.23, 2.64, 31.56], [10.39, 4.49, 30.93], [7.76, 10.22, 30.46], [10.02, 1.74, 29.83], [8.82, 3.41, 29.61], [1.43, 1.15, 29.49], [7.29, 2.33, 28.99], [10.05, 4.47, 28.35], [2.66, 7.67, 48.5], [5.34, 10.02, 48.14], [1.38, 6.4, 47.62], [3.93, 8.83, 47.34], [2.73, 5.16, 46.9], [5.04, 7.22, 46.48], [2.36, 7.55, 45.96], [4.63, 9.55, 45.4], [3.51, 6.05, 45.07], [6.13, 8.35, 44.68], [2.02, 4.83, 44.37], [5.03, 6.73, 43.74], [2.51, 7.16, 43.44], [5.54, 9.02, 42.72], [1.37, 5.58, 42.5], [3.97, 7.85, 42.06], [2.94, 9.64, 41.84], [5.1, 6.27, 41.09], [2.42, 6.74, 40.9], [4.58, 8.6, 40.15], [3.55, 5.16, 39.93], [6.16, 7.43, 39.5], [1.98, 9.22, 39.28], [5.03, 5.82, 38.52], [2.51, 6.31, 38.33], [5.55, 8.14, 37.58], [1.38, 9.93, 37.35], [3.98, 6.97, 36.92], [2.95, 8.76, 36.7], [5.11, 5.39, 35.95], [2.44, 5.86, 35.76], [4.59, 7.72, 35.01], [3.57, 9.51, 34.79], [6.17, 6.55, 34.36], [1.99, 8.34, 34.14], [5.03, 4.95, 33.37], [2.52, 5.4, 33.14], [5.52, 7.3, 32.44], [1.38, 9.04, 32.17], [4.0, 6.12, 31.73], [2.84, 7.8, 31.42], [5.24, 9.87, 30.89], [2.5, 4.93, 30.53], [4.61, 6.89, 29.84], [3.42, 8.46, 29.42], [6.27, 5.8, 29.21], [2.01, 7.2, 28.63], [4.84, 9.42, 28.38], [7.9, 7.67, 48.5], [0.1, 10.02, 48.14], [6.62, 6.4, 47.62], [9.16, 8.83, 47.34], [7.96, 5.16, 46.9], [10.28, 7.22, 46.48], [7.59, 7.55, 45.96], [9.87, 9.55, 45.4], [8.74, 6.05, 45.07], [0.89, 8.35, 44.68], [7.25, 4.83, 44.37], [10.26, 6.73, 43.74], [7.74, 7.16, 43.44], [0.31, 9.02, 42.72], [6.6, 5.58, 42.5], [9.2, 7.85, 42.06], [8.18, 9.64, 41.84], [10.33, 6.27, 41.09], [7.66, 6.74, 40.9], [9.81, 8.6, 40.15], [8.79, 5.16, 39.93], [0.93, 7.43, 39.5], [7.21, 9.22, 39.28], [10.26, 5.82, 38.52], [7.74, 6.31, 38.33], [0.32, 8.14, 37.58], [6.61, 9.93, 37.35], [9.21, 6.97, 36.92], [8.19, 8.76, 36.7], [10.34, 5.39, 35.95], [7.67, 5.86, 35.76], [9.83, 7.72, 35.01], [8.8, 9.51, 34.79], [0.94, 6.55, 34.36], [7.22, 8.34, 34.14], [10.28, 4.94, 33.42], [7.74, 5.4, 33.18], [0.33, 7.27, 32.49], [6.61, 9.05, 32.2], [9.25, 6.06, 31.86], [8.2, 7.84, 31.7], [10.38, 9.75, 30.82], [7.73, 5.01, 30.54], [9.96, 6.85, 30.03], [8.84, 8.52, 29.8], [0.88, 5.63, 29.29], [7.18, 7.56, 29.14], [1.48, 10.28, 28.03]], "largest_force_eV_per_A": 0.028}, "notes_on_the_results": {"warnings": ["Bi₄Ge₃O₁₂'s bare levels, and so the dipole, are those of its partly filled plane, and may be far from a real surface's. So may the line-up, where the crystals hardly bond.", "HfZrO₄'s bare levels, and so the dipole, are those of its partly filled plane, and may be far from a real surface's. So may the line-up, where the crystals hardly bond.", "The joined cell has rearranged, moving an atom of O in HfZrO₄ by 1.9 Å, and another search could end elsewhere.", "The crystals have begun to react or mix, and the values include that. These atoms have lost at least half of their shortest bonds to their own crystal, and are bonded to the other: 1 O of HfZrO₄ (from Hf to Ge).", "Alone, the slab of Bi₄Ge₃O₁₂ has rearranged, moving an atom of O by 1.4 Å, much as in the joined cell. Its bare levels are that slab's, and the work is measured against it."]}, "run_times": ["structure search with the learned potential PET-MAD and D3 (325 atoms): 2,359 s on 16 vCPUs (AMD EPYC).", "r²SCAN+rVV10 potentials and edges of a bulk crystal in our DFT code, 2 runs (12 to 38 atoms): 6 to 28 s each on 16 vCPUs (AMD EPYC).", "HSE06 band edges of a bulk crystal in our DFT code (38 atoms): 45 s on 60 vCPUs (AMD EPYC).", "HSE06 band edges of a bulk crystal in our DFT code (12 atoms): 9 s on 16 vCPUs (AMD EPYC).", "r²SCAN+rVV10 relaxation of a slab in our DFT code, 5 runs (133 to 325 atoms): 215 to 1,306 s each on 16 vCPUs (AMD EPYC, Intel Xeon).", "r²SCAN+rVV10 single point of a slab in our DFT code, 5 runs (133 to 325 atoms): 41 to 342 s each on 16 vCPUs (AMD EPYC)."]}